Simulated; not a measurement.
{"material": "F-43m YNiSb(110) on Pnnm RuSb₂(110)", "family": "junctions of semiconductors and insulators", "design": {"substrate": "RuSb2", "film": "YNiSb", "fit": 1}, "method": "One abrupt interface between two stoichiometric slabs in vacuum, at 0 K, with the film strained to the substrate. Indices are on the axes of each space group's standard setting. Each crystal was relaxed beforehand in r²SCAN+rVV10 in VASP. The learned potential PET-MAD ranked its faces and endings, and with D3 chose the arrangement, and but for magnetic metals and some other magnets set the film's thinning and inner displacements and each slab's far face, which DFT holds as they are. r²SCAN+rVV10 in our DFT code (PAW, 480 eV, dipole correction) relaxed up to 6 Å on each side of the interface, and the same atoms of each slab alone, for up to three pairs of endings. The values are those of the pair with the highest work of separation less the cost of its two cuts, which is the potential's less what the bare slabs gain in DFT. Band edges are those of the unstrained bulk crystals in HSE06, plus any spin–orbit shift from r²SCAN in VASP, lined up by the atoms' potentials in each slab's middle, and followed to the interface along any field there.", "check_against_measurements": {"summary": "The valence offsets were compared with published measurements on 103 pairs, whatever face was measured, and the conduction offsets on 40, many of them derived from measured gaps. They were 0.91 and 0.93 eV off (root mean square). Half of the valence offsets were within 0.38 eV, but 19 missed by over 1 eV, and the worst by 3.9 eV. Sorted afterwards, those with a face that is said to be made neutral by a partly filled plane, or with a warning of a field, did no better than predicting no change, and those with a gap of over 6 eV were about 1.2 eV off. The work and the dipole are unchecked. About a fifth of the library was added after this comparison: most of its magnets, ordered alloys and semimetals, every crystal of over 24 atoms, and those with Pr, Nd or a noble gas.", "properties": {"valence offset": {"bar": "missed, with a mean error in a change of 0.92 eV, against a bar of 0.35 and 1.76 for predicting no change", "least_change_taken_as_resolved": "0.95 eV"}, "conduction offset": {"bar": "missed, with a mean error in a change of 0.70 eV, against a bar of 0.35 and 1.42 for predicting no change", "least_change_taken_as_resolved": "0.95 eV"}}}, "known_limit": "Our DFT code often warns that a k-mesh, which is shifted off Γ, lacks the crystal's symmetry. For 107 bulk crystals with that warning, the HSE06 gaps were within 0.1 eV of VASP's. Its effect on the slabs is untested.", "warnings": ["Nothing tests how far the two crystals would react in time, or whether this interface could be grown. Other faces, endings or oxygen contents can give very different values."], "caution": "Some of these results are doubtful; see the notes after them.", "substrate": {"formula": "RuSb2", "space_group": "Pnnm", "lattice_lengths_A": [5.96, 6.696, 3.201], "face": "(110)", "cells_in_the_ending": 1, "outer_planes_before_relaxing": "Sb, Sb at 1.3 Å, Ru₂ at 2.0 Å, Sb at 2.8 Å", "on_the_relaxed_bare_face": "each element's outermost atom lies at a depth of 0.0 Å for Sb and 1.6 Å for Ru", "hse06_gap_eV": 0.52, "r2scan_rvv10_gap_without_spin_orbit_coupling_eV": 0.17, "spin_orbit_coupling_included": true, "bare_ionisation_energy_eV": 4.92, "bare_electron_affinity_eV": 4.4}, "film": {"formula": "YNiSb", "space_group": "F-43m", "lattice_lengths_A": [6.312, 6.312, 6.312], "face": "(110)", "cells_in_the_ending": 1, "outer_planes_before_relaxing": "YNiSb, YNiSb at 2.2 Å", "on_the_relaxed_bare_face": "each element's outermost atom lies at a depth of 0.0 Å for Sb, 0.1 Å for Y and 0.3 Å for Ni", "note": "The lattice lengths are the unstrained crystal's, and the bare levels the strained film's.", "hse06_gap_eV": 0.4, "r2scan_rvv10_gap_without_spin_orbit_coupling_eV": 0.4, "spin_orbit_coupling_included": true, "bare_ionisation_energy_eV": 3.82, "bare_electron_affinity_eV": 3.42}, "fit": "2 cells of YNiSb(110) on 2 of RuSb₂(110), with [001] along [001], in 57.4 Å² and 120 atoms; the film is strained by +1.4% and +0.4% in the plane and −0.4% along its normal", "values": {"valence_offset_eV": 0.35, "conduction_offset_eV": 0.23, "work_of_separation_J_per_m2": 1.81, "shortest_distance_across_A": 2.51, "interface_dipole_eV": -0.75, "alignment": "staggered (type II), with the lower conduction edge in RuSb₂ and the higher valence edge in YNiSb"}, "standard_errors": {"valence_offset_eV": 0.2, "conduction_offset_eV": 0.2, "interface_dipole_eV": 0.2}, "definitions": {"valence_offset_eV": "The film's valence edge less the substrate's.", "conduction_offset_eV": "The film's conduction edge less the substrate's.", "work_of_separation_J_per_m2": "The energy to part the interface into two relaxed slabs, with the film still strained.", "shortest_distance_across_A": "The shortest distance between an atom of the substrate and one of the film.", "interface_dipole_eV": "How far joining raises the film's levels against the substrate's, from where a common vacuum level puts them.", "standard_errors": "Rough allowances for tied endings, a field in a slab, charge in r²SCAN's bands or a semimetal's gap on the k-mesh. They aren't statistical, and leave out the method's own error."}, "search": ["the learned potential PET-MAD, with D3's dispersion, relaxed 32 placings, and has a work of separation of 1.83 J/m² for this one", "RuSb₂ ends, before relaxing and in one cell of its face, in Sb, Sb at 1.3 Å, Ru₂ at 2.0 Å, Sb at 2.8 Å", "YNiSb ends, before relaxing and in one cell of its face, in YNiSb, YNiSb at 2.2 Å"], "other_endings": [], "bonding": "shortest distance across 2.51 Å (Ni–Sb, the film's atom first); contacts within 1.17 times their covalent radii and 0.7 Å of both atoms' shortest: Ni–Sb 5.2 per nm² at 2.51–2.58 Å, Sb–Sb 1.7 per nm² at 2.71 Å, Y–Sb 7.0 per nm² at 3.04–3.28 Å, Y–Ru 3.5 per nm² at 3.14–3.53 Å", "structure": {"cell_A": [[6.402, 0.0, 0.0], [0.0, 8.964, 0.0], [0.0, 0.0, 57.6]], "symbols": "Sb Sb Ru Ru Sb Sb Sb Sb Ru Ru Sb Sb Sb Sb Ru Ru Sb Sb Sb Sb Ru Ru Sb Sb Sb Sb Ru Ru Sb Sb Sb Sb Ru Ru Sb Sb Sb Sb Ru Ru Sb Sb Sb Sb Ru Ru Sb Sb Sb Sb Ru Ru Sb Sb Sb Sb Ru Ru Sb Sb Y Ni Sb Y Ni Sb Y Ni Sb Y Ni Sb Y Ni Sb Y Ni Sb Y Ni Sb Y Ni Sb Y Ni Sb Y Ni Sb Y Ni Sb Y Ni Sb Y Ni Sb Y Ni Sb Y Ni Sb Y Ni Sb Y Ni Sb Y Ni Sb Y Ni Sb Y Ni Sb", "substrate_atoms": 60, "positions_from_the_learned_potential_A": [[0.0, 3.89, 7.29], [1.6, 8.89, 8.23], [0.0, 6.93, 9.0], [1.6, 2.45, 8.92], [1.6, 4.99, 9.81], [0.0, 1.89, 10.98], [0.0, 8.0, 11.38], [1.6, 4.89, 12.64], [0.0, 2.92, 13.43], [1.6, 7.4, 13.43], [1.6, 0.95, 14.22], [0.0, 6.85, 15.48], [0.0, 3.99, 15.84], [1.6, 0.93, 17.1], [0.0, 7.92, 17.88], [1.6, 3.44, 17.88], [1.6, 5.96, 18.67], [0.0, 2.89, 19.93], [0.0, 0.03, 20.29], [1.6, 5.93, 21.55], [0.0, 3.96, 22.33], [1.6, 8.44, 22.33], [1.6, 1.99, 23.12], [0.0, 7.85, 24.44], [6.4, 5.0, 24.8], [1.48, 1.89, 25.89], [6.4, 8.88, 26.89], [1.64, 4.4, 26.8], [1.68, 6.99, 27.81], [6.38, 3.49, 28.6], [3.2, 3.89, 7.29], [4.8, 8.89, 8.23], [3.2, 6.93, 9.0], [4.8, 2.45, 8.92], [4.81, 4.99, 9.81], [3.2, 1.89, 10.98], [3.2, 8.0, 11.38], [4.8, 4.89, 12.64], [3.2, 2.92, 13.43], [4.8, 7.4, 13.43], [4.8, 0.95, 14.22], [3.2, 6.85, 15.48], [3.2, 3.99, 15.84], [4.8, 0.93, 17.1], [3.2, 7.92, 17.88], [4.8, 3.44, 17.88], [4.8, 5.96, 18.67], [3.2, 2.89, 19.93], [3.2, 0.03, 20.29], [4.8, 5.93, 21.55], [3.2, 3.96, 22.33], [4.8, 8.44, 22.33], [4.8, 1.99, 23.12], [3.2, 7.9, 24.42], [3.19, 5.05, 24.75], [4.9, 1.88, 25.89], [3.2, 0.18, 26.81], [4.72, 4.39, 26.8], [4.76, 6.97, 27.67], [3.13, 2.67, 28.21], [0.19, 7.29, 50.25], [4.9, 5.04, 50.06], [3.42, 7.28, 50.31], [3.34, 5.04, 48.02], [1.73, 7.28, 48.03], [0.17, 5.04, 48.04], [0.15, 7.29, 45.8], [4.96, 5.04, 45.8], [3.36, 7.28, 45.8], [3.35, 5.04, 43.58], [1.76, 7.29, 43.58], [0.16, 5.04, 43.58], [0.15, 7.29, 41.36], [4.96, 5.04, 41.36], [3.36, 7.28, 41.36], [3.35, 5.04, 39.14], [1.76, 7.29, 39.14], [0.16, 5.04, 39.14], [0.15, 7.29, 36.92], [4.96, 5.04, 36.92], [3.36, 7.28, 36.92], [3.32, 5.03, 34.7], [1.78, 7.3, 34.73], [0.12, 5.03, 34.71], [0.1, 7.4, 32.61], [4.92, 5.03, 32.51], [3.34, 7.25, 32.46], [3.55, 5.15, 29.99], [1.74, 7.23, 30.38], [0.36, 5.15, 30.73], [0.19, 2.8, 50.25], [4.9, 0.56, 50.06], [3.42, 2.8, 50.31], [3.34, 0.56, 48.02], [1.73, 2.8, 48.03], [0.17, 0.56, 48.04], [0.15, 2.8, 45.8], [4.96, 0.56, 45.8], [3.36, 2.8, 45.8], [3.35, 0.56, 43.58], [1.76, 2.8, 43.58], [0.16, 0.56, 43.58], [0.15, 2.8, 41.36], [4.96, 0.56, 41.36], [3.36, 2.8, 41.36], [3.35, 0.56, 39.14], [1.76, 2.8, 39.14], [0.16, 0.56, 39.14], [0.15, 2.8, 36.92], [4.96, 0.56, 36.92], [3.36, 2.8, 36.92], [3.38, 0.57, 34.65], [1.77, 2.78, 34.7], [0.18, 0.58, 34.77], [0.11, 2.7, 32.53], [4.86, 0.56, 32.31], [3.35, 2.79, 32.37], [3.51, 0.19, 29.9], [1.72, 2.75, 30.33], [0.3, 0.48, 30.13]], "relaxed_positions_A": [[0.0, 3.89, 7.29], [1.6, 8.89, 8.23], [0.0, 6.93, 9.0], [1.6, 2.45, 8.92], [1.6, 4.99, 9.81], [0.0, 1.89, 10.98], [0.0, 8.0, 11.38], [1.6, 4.89, 12.64], [0.0, 2.92, 13.43], [1.6, 7.4, 13.43], [1.6, 0.95, 14.22], [0.0, 6.85, 15.48], [0.0, 3.99, 15.84], [1.6, 0.93, 17.1], [0.0, 7.92, 17.88], [1.6, 3.44, 17.88], [1.6, 5.96, 18.67], [0.0, 2.89, 19.93], [0.0, 0.03, 20.29], [1.6, 5.93, 21.55], [0.0, 3.96, 22.33], [1.6, 8.44, 22.33], [1.6, 1.99, 23.12], [0.01, 7.85, 24.43], [6.42, 5.0, 24.8], [1.52, 1.89, 25.9], [6.4, 8.87, 26.84], [1.65, 4.41, 26.79], [1.71, 7.0, 27.83], [6.44, 3.56, 28.63], [3.2, 3.89, 7.29], [4.8, 8.89, 8.23], [3.2, 6.93, 9.0], [4.8, 2.45, 8.92], [4.81, 4.99, 9.81], [3.2, 1.89, 10.98], [3.2, 8.0, 11.38], [4.8, 4.89, 12.64], [3.2, 2.92, 13.43], [4.8, 7.4, 13.43], [4.8, 0.95, 14.22], [3.2, 6.85, 15.48], [3.2, 3.99, 15.84], [4.8, 0.93, 17.1], [3.2, 7.92, 17.88], [4.8, 3.44, 17.88], [4.8, 5.96, 18.67], [3.2, 2.89, 19.93], [3.2, 0.03, 20.29], [4.8, 5.93, 21.55], [3.2, 3.96, 22.33], [4.8, 8.44, 22.33], [4.8, 1.99, 23.12], [3.21, 7.9, 24.42], [3.22, 5.03, 24.76], [4.89, 1.89, 25.91], [3.21, 0.13, 26.76], [4.76, 4.38, 26.82], [4.77, 6.99, 27.75], [3.15, 2.69, 28.25], [0.14, 7.3, 50.3], [4.85, 5.06, 50.11], [3.37, 7.3, 50.36], [3.29, 5.06, 48.07], [1.68, 7.3, 48.08], [0.11, 5.06, 48.09], [0.09, 7.3, 45.85], [4.9, 5.06, 45.85], [3.3, 7.3, 45.85], [3.3, 5.06, 43.63], [1.7, 7.3, 43.63], [0.1, 5.06, 43.63], [0.09, 7.3, 41.41], [4.9, 5.06, 41.41], [3.3, 7.3, 41.41], [3.3, 5.06, 39.19], [1.7, 7.3, 39.19], [0.1, 5.06, 39.19], [0.09, 7.3, 36.97], [4.9, 5.06, 36.97], [3.3, 7.3, 36.96], [3.28, 5.05, 34.73], [1.72, 7.32, 34.77], [0.08, 5.05, 34.76], [0.04, 7.42, 32.65], [4.87, 5.04, 32.54], [3.28, 7.28, 32.48], [3.53, 5.21, 30.02], [1.69, 7.24, 30.4], [0.33, 5.2, 30.77], [0.14, 2.82, 50.3], [4.85, 0.58, 50.11], [3.37, 2.82, 50.36], [3.29, 0.58, 48.07], [1.68, 2.82, 48.08], [0.11, 0.58, 48.09], [0.09, 2.82, 45.85], [4.9, 0.58, 45.85], [3.3, 2.82, 45.85], [3.3, 0.58, 43.63], [1.7, 2.82, 43.63], [0.1, 0.58, 43.63], [0.09, 2.82, 41.41], [4.9, 0.58, 41.41], [3.3, 2.82, 41.41], [3.3, 0.58, 39.19], [1.7, 2.82, 39.19], [0.1, 0.58, 39.19], [0.09, 2.82, 36.97], [4.9, 0.58, 36.97], [3.3, 2.82, 36.96], [3.32, 0.58, 34.69], [1.71, 2.8, 34.74], [0.12, 0.6, 34.81], [0.05, 2.73, 32.56], [4.81, 0.58, 32.37], [3.29, 2.8, 32.42], [3.49, 0.16, 29.89], [1.67, 2.78, 30.37], [0.24, 0.5, 30.18]], "largest_force_eV_per_A": 0.051}, "notes_on_the_results": {"warnings": ["Alone, the slab of RuSb₂ has states deep in its gap, as a face that isn't fully reconstructed does. Its bare levels, the dipole and the work may therefore be far from a real surface's, and so may the line-up where the crystals hardly bond.", "In r²SCAN's narrower gaps the two crystals' bands overlap, so charge that passes between them may make the offsets too small.", "The joined cell has rearranged, moving an atom of Sb in RuSb₂ by 1.4 Å, and another search could end elsewhere."]}, "run_times": ["structure search with the learned potential PET-MAD and D3 (120 atoms): 187 s on 16 vCPUs (AMD EPYC).", "r²SCAN+rVV10 potentials and edges of a bulk crystal in our DFT code, 2 runs (3 to 6 atoms): 5 to 7 s each on 16 vCPUs (AMD EPYC, Intel Xeon).", "HSE06 band edges of a bulk crystal in our DFT code, 2 runs (3 to 6 atoms): 7 to 38 s each on 16 vCPUs (AMD EPYC, Intel Xeon).", "r²SCAN+rVV10 relaxation of a slab in our DFT code, 3 runs (60 to 120 atoms): 77 to 514 s each on 16 vCPUs (AMD EPYC, Intel Xeon).", "r²SCAN+rVV10 single point of a slab in our DFT code, 3 runs (60 to 120 atoms): 54 to 450 s each on 16 vCPUs (Intel Xeon)."]}